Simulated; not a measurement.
{"material": "P4/nmm ZrSiSe(001) on Pnma CaSnO₃(010)", "family": "metals on semiconductors and insulators", "design": {"substrate": "CaSnO3", "film": "ZrSiSe", "fit": 1}, "method": "One abrupt interface between two stoichiometric slabs in vacuum, at 0 K, with the film strained to the substrate. Indices are on the axes of each space group's standard setting. Each crystal was relaxed beforehand in r²SCAN+rVV10 in VASP. The learned potential PET-MAD ranked its faces and endings, and with D3 chose the arrangement, and but for magnetic metals and some other magnets set the film's thinning and inner displacements and each slab's far face, which DFT holds as they are. r²SCAN+rVV10 in our DFT code (PAW, 480 eV, dipole correction) relaxed up to 6 Å on each side of the interface, and the same atoms of each slab alone, for up to three pairs of endings. The values are those of the pair with the highest work of separation less the cost of its two cuts, which is the potential's less what the bare slabs gain in DFT. Band edges are those of the unstrained bulk crystals in HSE06, plus any spin–orbit shift from r²SCAN in VASP, lined up by the atoms' potentials in each slab's middle, and followed to the interface along any field there.", "check_against_measurements": {"summary": "The barriers were compared with published measurements on 249 pairs, whatever face was measured and with a pair's two barriers related by its measured gap, and were 0.45 eV off for electrons and 0.53 for holes (root mean square), with the largest misses on wide gaps. Their differences between two substrates under one metal beat predicting none, though for electrons only narrowly without the gaps of over 5 eV, but those between two metals on one substrate didn't: they were 0.44 eV off against 0.38, though 70% of those measured at 0.2 eV or more had the right sign. The works were compared with those of 62 pairs, mostly from liquid drops on ceramics or glass and then raised by 28% (the median by which the solid metals' calculated surface energies exceed their liquids' measured surface tensions), and were 0.76 J/m² too high on average, most of all on nitrides, SiC and diamond, and their differences were worse than predicting none (1.04 against 0.54 J/m²). The dipole is unchecked. Where two metals' barriers were calculated to differ by 0.65 eV or more, the measured difference was typically a third of that, so a ranking of metals is the calculation's, and may not hold in real contacts. The 25 electron barriers that were calculated at 0.6 eV or less, with 1.5 eV or more for holes, were 0.5 eV too low on average. About a fifth of the library was added after this comparison: most of its magnets, ordered alloys and semimetals, every crystal of over 24 atoms, and those with Pr, Nd or a noble gas. Eleven electron barriers with those metals, seven of them Cr's, were then 0.77 eV off, or 0.43 without Cr on BN, which was 2.2 eV too low. Three more were stopped unfinished.", "properties": {"electron barrier": {"bar": "missed, with an error in a change of substrate of 0.63 eV, against a bar of 0.40 and 1.31 for predicting no change", "least_change_taken_as_resolved": "0.65 eV"}, "hole barrier": {"bar": "missed, with an error in a change of substrate of 0.80 eV, against a bar of 0.40 and 1.71 for predicting no change", "least_change_taken_as_resolved": "0.8 eV"}}, "failed": {"a barrier's change between two metals on one substrate": "an error of 0.44 eV, against a bar of 0.40 and 0.38 for predicting no change", "work of separation": "an error in a change of 1.04 J/m², against a bar of 0.45 and 0.54 for predicting no change"}}, "known_limit": "Against measurements of liquid metals on crystals with a gap, this method's works of separation did worse than predicting no change. They are those of ideal, clean faces, and can be many times the measured ones, above all on diamond, SiC and nitrides.", "warnings": ["Nothing tests how far the two crystals would react in time, or whether this interface could be grown. Other faces, endings or oxygen contents can give very different values."], "caution": "Some of these results are doubtful; see the notes after them.", "substrate": {"formula": "CaSnO3", "space_group": "Pnma", "lattice_lengths_A": [5.683, 7.885, 5.51], "face": "(010)", "cells_in_the_ending": 1, "outer_planes_before_relaxing": "O₂, Sn₂ at 0.4 Å, O₂ at 0.9 Å, Ca₂O₂ at 2.4 Å", "on_the_relaxed_bare_face": "each element's outermost atom lies at a depth of 0.0 Å for O, 0.4 Å for Sn and 2.3 Å for Ca", "hse06_gap_eV": 4.21, "r2scan_rvv10_gap_without_spin_orbit_coupling_eV": 3.25, "spin_orbit_coupling_included": true, "bare_ionisation_energy_eV": 7.58, "bare_electron_affinity_eV": 3.37}, "film": {"formula": "ZrSiSe", "space_group": "P4/nmm", "lattice_lengths_A": [3.61, 3.61, 8.538], "face": "(001)", "cells_in_the_ending": 1, "outer_planes_before_relaxing": "Se, Zr at 1.0 Å", "on_the_relaxed_bare_face": "each element's outermost atom lies at a depth of 0.0 Å for Se, 1.2 Å for Zr and 3.3 Å for Si", "note": "The lattice lengths are the unstrained crystal's, and the bare levels the strained film's.", "bare_work_function_eV": 4.89}, "fit": "5 cells of ZrSiSe(001) on 2 of CaSnO₃(010), with [2-10] along [101], in 62.6 Å² and 160 atoms; the film is strained by −0.4% and −3.5% in the plane and +2.8% along its normal", "values": {"electron_barrier_eV": 1.75, "hole_barrier_eV": 2.45, "work_of_separation_J_per_m2": 0.44, "shortest_distance_across_A": 2.87, "interface_dipole_eV": -0.24}, "standard_errors": {}, "definitions": {"electron_barrier_eV": "The substrate's conduction edge less the Fermi level.", "hole_barrier_eV": "The Fermi level less the substrate's valence edge.", "work_of_separation_J_per_m2": "The energy to part the interface into two relaxed slabs, with the film still strained.", "shortest_distance_across_A": "The shortest distance between an atom of the substrate and one of the film.", "interface_dipole_eV": "How far joining raises the film's levels against the substrate's, from where a common vacuum level puts them."}, "search": ["the learned potential PET-MAD, with D3's dispersion, relaxed 32 placings of 2 pairs of endings, and has a work of separation of 0.47 J/m² for this one", "CaSnO₃ ends, before relaxing and in one cell of its face, in O₂, Sn₂ at 0.4 Å, O₂ at 0.9 Å, Ca₂O₂ at 2.4 Å", "ZrSiSe ends, before relaxing and in one cell of its face, in Se, Zr at 1.0 Å"], "other_endings": ["in the same DFT with CaSnO₃ ending in Ca₂O₂, O₂ at 1.5 Å, Sn₂ at 2.0 Å, O₂ at 2.4 Å, which ranks 0.06 J/m² behind: electron barrier 2.45 eV, hole barrier 1.76 eV, dipole +0.54 eV and work of separation 0.39 J/m², with a bare ionisation energy of 6.11 eV for CaSnO₃ and Se–O nearest across (its joined cell's furthest atom, of Ca, moved 0.32 Å)"], "bonding": "shortest distance across 2.87 Å (Se–O, the film's atom first); contacts within 1.17 times their covalent radii and 0.7 Å of both atoms' shortest: Se–Sn 1.6 per nm² at 3.00 Å", "structure": {"cell_A": [[5.51, 5.683, 0.0], [-5.51, 5.683, 0.0], [0.0, 0.0, 50.4]], "symbols": "Ca Ca O O O O Sn Sn O O Ca Ca O O O O Sn Sn O O Ca Ca O O O O Sn Sn O O Ca Ca O O O O Sn Sn O O Ca Ca O O O O Sn Sn O O Ca Ca O O O O Sn Sn O O Ca Ca O O O O Sn Sn O O Ca Ca O O O O Sn Sn O O Ca Ca O O O O Sn Sn O O Ca Ca O O O O Sn Sn O O Se Zr Si Si Zr Se Se Zr Si Si Zr Se Se Zr Si Si Zr Se Se Zr Si Si Zr Se Se Zr Si Si Zr Se Se Zr Si Si Zr Se Se Zr Si Si Zr Se Se Zr Si Si Zr Se Se Zr Si Si Zr Se Se Zr Si Si Zr Se", "substrate_atoms": 100, "positions_from_the_learned_potential_A": [[-2.63, 6.04, 7.35], [-0.13, 3.2, 7.35], [-2.28, 8.3, 7.16], [5.04, 5.46, 7.17], [1.04, 1.75, 8.73], [1.72, 4.59, 8.73], [-5.49, 5.69, 9.12], [2.74, 2.85, 9.12], [-1.05, 9.63, 9.54], [-1.71, 6.78, 9.54], [2.83, 5.37, 11.11], [-0.07, 8.21, 11.11], [2.18, 3.06, 11.1], [-4.94, 5.9, 11.1], [-1.67, 6.82, 12.64], [-1.09, 9.67, 12.64], [2.76, 2.84, 13.06], [0.0, 0.0, 13.06], [1.67, 4.54, 13.49], [1.09, 1.7, 13.49], [-2.83, 5.99, 15.04], [0.08, 3.15, 15.04], [-2.19, 8.31, 15.04], [4.94, 5.47, 15.04], [1.09, 1.7, 16.58], [1.67, 4.54, 16.58], [0.0, 0.0, 17.01], [2.76, 2.84, 17.01], [-1.09, 9.67, 17.43], [-1.67, 6.82, 17.43], [2.83, 5.38, 18.98], [-0.08, 8.22, 18.98], [2.19, 3.06, 18.98], [-4.94, 5.9, 18.98], [-1.65, 6.82, 20.5], [-1.1, 9.68, 20.48], [-2.75, 8.52, 20.92], [-0.01, 11.36, 20.93], [1.67, 4.53, 21.39], [1.09, 1.69, 21.37], [-2.83, 5.94, 22.97], [0.09, 3.12, 22.92], [-2.17, 8.29, 22.85], [4.91, 5.5, 22.87], [1.16, 1.63, 24.47], [1.56, 4.42, 24.48], [5.42, 5.73, 24.81], [-2.68, 8.54, 24.78], [-1.02, 9.62, 25.11], [-1.71, 6.82, 25.16], [2.88, 6.04, 7.35], [-0.13, 8.88, 7.35], [-2.28, 2.62, 7.16], [-0.47, 5.46, 7.17], [1.04, 7.43, 8.73], [-3.79, 4.59, 8.73], [0.02, 5.69, 9.12], [2.74, 8.53, 9.12], [-1.05, 3.94, 9.54], [3.8, 6.78, 9.54], [-2.68, 5.37, 11.11], [-0.07, 2.53, 11.11], [2.18, 8.75, 11.1], [0.57, 5.9, 11.1], [3.84, 6.82, 12.64], [-1.09, 3.98, 12.64], [2.76, 8.52, 13.06], [0.0, 5.68, 13.06], [-3.84, 4.54, 13.49], [1.09, 7.38, 13.49], [2.68, 5.99, 15.04], [0.08, 8.83, 15.04], [-2.19, 2.62, 15.04], [-0.57, 5.47, 15.04], [1.09, 7.38, 16.58], [-3.84, 4.54, 16.58], [0.0, 5.68, 17.01], [2.76, 8.52, 17.01], [-1.09, 3.98, 17.43], [3.84, 6.82, 17.43], [-2.68, 5.38, 18.98], [-0.08, 2.54, 18.98], [2.19, 8.74, 18.98], [0.57, 5.9, 18.98], [3.85, 6.85, 20.51], [-1.09, 3.98, 20.53], [2.75, 8.52, 20.96], [0.0, 5.67, 20.95], [-3.86, 4.53, 21.4], [1.1, 7.36, 21.42], [2.63, 5.99, 22.99], [0.11, 8.8, 23.01], [-2.19, 2.67, 22.95], [-0.56, 5.43, 22.93], [1.18, 7.28, 24.52], [-3.94, 4.48, 24.5], [-0.06, 5.68, 24.91], [-2.7, 2.88, 24.93], [-1.11, 4.02, 25.48], [3.77, 6.78, 25.3], [-4.62, 5.41, 43.24], [-2.42, 6.55, 42.06], [-4.07, 7.12, 39.9], [-2.97, 4.84, 39.92], [-4.63, 5.42, 37.75], [-2.42, 6.55, 36.66], [-4.63, 5.42, 34.39], [-2.43, 6.55, 33.31], [-4.08, 7.12, 31.16], [-2.97, 4.84, 31.15], [-4.63, 5.42, 29.02], [-2.45, 6.56, 27.92], [-1.32, 4.27, 43.24], [0.89, 5.41, 42.06], [-0.77, 5.98, 39.9], [0.33, 3.71, 39.92], [-1.32, 4.28, 37.75], [0.88, 5.42, 36.66], [-1.32, 4.28, 34.39], [0.88, 5.42, 33.31], [-0.77, 5.98, 31.14], [0.32, 3.72, 31.15], [-1.32, 4.28, 28.95], [0.88, 5.45, 27.8], [-0.22, 7.68, 43.24], [1.99, 8.82, 42.06], [0.33, 9.39, 39.9], [1.43, 7.12, 39.92], [-0.22, 7.69, 37.75], [1.99, 8.83, 36.66], [-0.22, 7.69, 34.39], [1.98, 8.83, 33.31], [0.33, 9.39, 31.15], [1.43, 7.12, 31.15], [-0.24, 7.69, 29.01], [1.97, 8.82, 27.8], [3.09, 6.55, 43.24], [-0.22, 2.0, 42.06], [-1.87, 2.57, 39.9], [4.74, 5.98, 39.92], [3.09, 6.55, 37.75], [-0.22, 2.01, 36.66], [3.08, 6.56, 34.39], [-0.22, 2.01, 33.31], [-1.87, 2.58, 31.13], [4.73, 5.99, 31.17], [3.1, 6.56, 28.98], [-0.18, 1.99, 27.87], [1.99, 3.14, 43.24], [-1.32, 9.96, 42.06], [2.54, 4.85, 39.9], [-1.87, 8.25, 39.92], [1.99, 3.14, 37.75], [-1.32, 9.96, 36.66], [1.98, 3.15, 34.39], [-1.32, 9.96, 33.31], [2.53, 4.86, 31.14], [-1.88, 8.26, 31.17], [1.98, 3.14, 29.02], [-1.33, 9.96, 27.94]], "relaxed_positions_A": [[-2.63, 6.04, 7.35], [-0.13, 3.2, 7.35], [-2.28, 8.3, 7.16], [5.04, 5.46, 7.17], [1.04, 1.75, 8.73], [1.72, 4.59, 8.73], [-5.49, 5.69, 9.12], [2.74, 2.85, 9.12], [-1.05, 9.63, 9.54], [-1.71, 6.78, 9.54], [2.83, 5.37, 11.11], [-0.07, 8.21, 11.11], [2.18, 3.06, 11.1], [-4.94, 5.9, 11.1], [-1.67, 6.82, 12.64], [-1.09, 9.67, 12.64], [2.76, 2.84, 13.06], [0.0, 0.0, 13.06], [1.67, 4.54, 13.49], [1.09, 1.7, 13.49], [-2.83, 5.99, 15.04], [0.08, 3.15, 15.04], [-2.19, 8.31, 15.04], [4.94, 5.47, 15.04], [1.09, 1.7, 16.58], [1.67, 4.54, 16.58], [0.0, 0.0, 17.01], [2.76, 2.84, 17.01], [-1.09, 9.67, 17.43], [-1.67, 6.82, 17.43], [2.83, 5.38, 18.98], [-0.08, 8.22, 18.98], [2.19, 3.06, 18.98], [-4.94, 5.9, 18.98], [-1.65, 6.82, 20.5], [-1.1, 9.68, 20.48], [-2.75, 8.51, 20.92], [-0.0, 11.36, 20.93], [1.67, 4.53, 21.39], [1.1, 1.68, 21.37], [-2.83, 5.95, 22.97], [0.1, 3.12, 22.92], [-2.16, 8.29, 22.85], [4.9, 5.51, 22.87], [1.16, 1.62, 24.47], [1.56, 4.41, 24.48], [5.42, 5.73, 24.8], [-2.68, 8.54, 24.77], [-1.01, 9.62, 25.1], [-1.71, 6.81, 25.15], [2.88, 6.04, 7.35], [-0.13, 8.88, 7.35], [-2.28, 2.62, 7.16], [-0.47, 5.46, 7.17], [1.04, 7.43, 8.73], [-3.79, 4.59, 8.73], [0.02, 5.69, 9.12], [2.74, 8.53, 9.12], [-1.05, 3.94, 9.54], [3.8, 6.78, 9.54], [-2.68, 5.37, 11.11], [-0.07, 2.53, 11.11], [2.18, 8.75, 11.1], [0.57, 5.9, 11.1], [3.84, 6.82, 12.64], [-1.09, 3.98, 12.64], [2.76, 8.52, 13.06], [0.0, 5.68, 13.06], [-3.84, 4.54, 13.49], [1.09, 7.38, 13.49], [2.68, 5.99, 15.04], [0.08, 8.83, 15.04], [-2.19, 2.62, 15.04], [-0.57, 5.47, 15.04], [1.09, 7.38, 16.58], [-3.84, 4.54, 16.58], [0.0, 5.68, 17.01], [2.76, 8.52, 17.01], [-1.09, 3.98, 17.43], [3.84, 6.82, 17.43], [-2.68, 5.38, 18.98], [-0.08, 2.54, 18.98], [2.19, 8.74, 18.98], [0.57, 5.9, 18.98], [3.85, 6.85, 20.51], [-1.09, 3.98, 20.53], [2.75, 8.52, 20.96], [0.01, 5.67, 20.95], [-3.86, 4.52, 21.4], [1.1, 7.36, 21.42], [2.62, 5.99, 22.99], [0.11, 8.81, 23.0], [-2.19, 2.66, 22.95], [-0.56, 5.42, 22.93], [1.18, 7.28, 24.53], [-3.94, 4.48, 24.51], [-0.07, 5.68, 24.9], [-2.7, 2.88, 24.93], [-1.11, 4.01, 25.49], [3.76, 6.77, 25.3], [-4.63, 5.41, 43.26], [-2.42, 6.54, 42.09], [-4.08, 7.12, 39.93], [-2.98, 4.84, 39.94], [-4.63, 5.42, 37.77], [-2.43, 6.55, 36.69], [-4.63, 5.42, 34.42], [-2.43, 6.55, 33.33], [-4.08, 7.12, 31.17], [-2.97, 4.84, 31.17], [-4.64, 5.42, 29.03], [-2.46, 6.56, 27.91], [-1.32, 4.27, 43.26], [0.88, 5.41, 42.09], [-0.77, 5.98, 39.93], [0.33, 3.71, 39.94], [-1.33, 4.28, 37.77], [0.88, 5.42, 36.69], [-1.33, 4.28, 34.42], [0.88, 5.42, 33.33], [-0.78, 5.98, 31.15], [0.32, 3.72, 31.17], [-1.32, 4.28, 28.95], [0.87, 5.44, 27.8], [-0.22, 7.68, 43.26], [1.98, 8.82, 42.09], [0.33, 9.39, 39.93], [1.43, 7.12, 39.94], [-0.22, 7.69, 37.77], [1.98, 8.83, 36.69], [-0.23, 7.69, 34.42], [1.98, 8.83, 33.33], [0.33, 9.39, 31.16], [1.43, 7.12, 31.16], [-0.24, 7.69, 29.01], [1.97, 8.81, 27.8], [3.09, 6.55, 43.26], [-0.22, 2.0, 42.09], [-1.87, 2.57, 39.93], [4.73, 5.98, 39.94], [3.08, 6.55, 37.77], [-0.22, 2.01, 36.69], [3.08, 6.55, 34.42], [-0.23, 2.01, 33.33], [-1.88, 2.58, 31.14], [4.73, 5.99, 31.18], [3.09, 6.56, 28.98], [-0.19, 1.99, 27.87], [1.98, 3.14, 43.26], [-1.32, 9.95, 42.09], [2.53, 4.84, 39.93], [-1.88, 8.25, 39.94], [1.98, 3.14, 37.77], [-1.33, 9.96, 36.69], [1.98, 3.14, 34.42], [-1.33, 9.96, 33.33], [2.52, 4.86, 31.16], [-1.88, 8.26, 31.18], [1.97, 3.14, 29.03], [-1.34, 9.96, 27.94]], "largest_force_eV_per_A": 0.044}, "notes_on_the_results": {"warnings": ["ZrSiSe has few states at its Fermi level, which its faces, strain or doping can therefore move, and it's calculated without spin–orbit coupling."]}, "run_times": ["structure search with the learned potential PET-MAD and D3 (160 atoms): 434 s on 16 vCPUs (AMD EPYC).", "r²SCAN+rVV10 potentials and edges of a bulk crystal in our DFT code (20 atoms): 6 s on 16 vCPUs (AMD EPYC).", "HSE06 band edges of a bulk crystal in our DFT code (20 atoms): 8 s on 60 vCPUs (AMD EPYC).", "r²SCAN+rVV10 relaxation of a slab in our DFT code, 5 runs (60 to 160 atoms): 37 to 287 s each on 16 vCPUs (AMD EPYC, Intel Xeon).", "r²SCAN+rVV10 single point of a slab in our DFT code, 2 runs (160 atoms): 366 to 410 s each on 60 vCPUs (Intel Xeon).", "r²SCAN+rVV10 single point of a slab in our DFT code, 3 runs (60 to 100 atoms): 103 to 363 s each on 16 vCPUs (AMD EPYC, Intel Xeon)."]}